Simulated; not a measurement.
{"formula": "BePtF6", "space_group": "R-3", "property": "effective masses", "method": {"name": "r²SCAN without spin–orbit coupling or phonons, as the bare bands' conductivity masses, averaged over each edge's carriers at 300 K", "program": "The DFT code and BoltzTraP2 26.3.1"}, "notes": ["A carrier's mass is the harmonic mean over directions.", "The distance to the next band is the least at one k-point, among the states within 0.1 eV of the edge.", "Coordinates of k are in the reciprocal axes of the conventional cell.", "The remaining notes are on the crystal's structure and ground state.", "In our tests on compounds of Rh, Ir, Pd, Pt or Au with oxygen or a halogen, the gap in r²SCAN was typically 30 to 50% narrower than HSE06's, which may itself be too wide."], "caution": "Some of these results are doubtful; see the notes after them.", "values": {"electron_mass_mₑ": 5.9, "electron_masses_by_direction_mₑ": {"in the ab plane": 9.4, "along c": 3.3}, "electron_density_of_states_mass_mₑ": 19, "effective_density_of_conduction_states_at_300_K_per_cm3": 2.1e+21, "conduction_bottom_at": "near k = (0.11, 0.26, 0.96)", "distance_to_the_next_conduction_band_eV": 0.03, "hole_mass_mₑ": 3.6, "hole_masses_by_direction_mₑ": {"in the ab plane": 4.0, "along c": 2.9}, "hole_density_of_states_mass_mₑ": 7.9, "effective_density_of_valence_states_at_300_K_per_cm3": 5.5e+20, "valence_top_at": "zone-boundary point k = (0, 0.5, 1)", "distance_to_the_next_valence_band_eV": 0.22}, "structure": {"cell": {"a": 4.715, "c": 12.692}, "sites": [["Be", "3a", 0, 0, 0], ["Pt", "3b", 0, 0, 0.5], ["F", "18f", 0.0154, 0.3118, 0.0785]], "relaxed_in": "r²SCAN", "starting_structure": "a guess, made by putting other elements into another crystal's structure, and relaxing or resizing it with learned potentials"}, "ground_state": {"method": "r²SCAN", "program": "dft", "energy_above_hull_meV_per_atom": 52, "magnetic_order": "none"}, "notes_on_the_results": {"on_the_method": {"known_error": "We have no test on bands as narrow as its electrons' and holes', whose masses depend strongly on the functional, and whose real carriers often hop as small polarons."}}, "run_times": {"this_property": ["r²SCAN single point with band energies, 6 runs (8 atoms, 5×5×5 k-mesh): from 5 s (bands at 1 k-point) to 12 s (bands at 320 k-points) on 4 vCPUs (Intel Xeon), summing to 50 s.", "BoltzTraP2, band interpolation and Boltzmann transport (8 atoms, 5 bands, 503 irreducible k-points): 17 s on 4 vCPUs (Intel Xeon).", "Together these used 4.5 vCPU-minutes."]}}